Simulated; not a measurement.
{"material": "P-3m1 BaMg₂Bi₂(0001) on C2/m In₂Ge₂O₇(010)", "family": "junctions of semiconductors and insulators", "design": {"substrate": "In2Ge2O7", "film": "BaMg2Bi2", "fit": 1}, "method": "One abrupt interface between two stoichiometric slabs in vacuum, at 0 K, with the film strained to the substrate. Indices are on the axes of each space group's standard setting. Each crystal was relaxed beforehand in r²SCAN+rVV10 in VASP. The learned potential PET-MAD ranked its faces and endings, and with D3 chose the arrangement, and but for magnetic metals and some other magnets set the film's thinning and inner displacements and each slab's far face, which DFT holds as they are. r²SCAN+rVV10 in our DFT code (PAW, 480 eV, dipole correction) relaxed up to 6 Å on each side of the interface, and the same atoms of each slab alone, for up to three pairs of endings. The values are those of the pair with the highest work of separation less the cost of its two cuts, which is the potential's less what the bare slabs gain in DFT. Band edges are those of the unstrained bulk crystals in HSE06, plus any spin–orbit shift, lined up by the atoms' potentials in each slab's middle, and followed to the interface along any field there. The spin–orbit shifts of BaMg₂Bi₂ are HSE06's own, on that build. They're how far the whole zone's edges move, against the mean potential, when the coupling is turned on. The spin–orbit shifts of In₂Ge₂O₇ are from r²SCAN in VASP.", "check_against_measurements": {"summary": "The valence offsets were compared with published measurements on 103 pairs, whatever face was measured, and the conduction offsets on 40, many of them derived from measured gaps. They were 0.91 and 0.93 eV off (root mean square). Half of the valence offsets were within 0.38 eV, but 19 missed by over 1 eV, and the worst by 3.9 eV. Sorted afterwards, those with a face that is said to be made neutral by a partly filled plane, or with a warning of a field, did no better than predicting no change, and those with a gap of over 6 eV were about 1.2 eV off. The work and the dipole are unchecked. About a fifth of the library was added after this comparison: most of its magnets, ordered alloys and semimetals, every crystal of over 24 atoms, and those with Pr, Nd or a noble gas.", "properties": {"valence offset": {"bar": "missed, with a mean error in a change of 0.92 eV, against a bar of 0.35 and 1.76 for predicting no change", "least_change_taken_as_resolved": "0.95 eV"}, "conduction offset": {"bar": "missed, with a mean error in a change of 0.70 eV, against a bar of 0.35 and 1.42 for predicting no change", "least_change_taken_as_resolved": "0.95 eV"}}}, "warnings": ["Nothing tests how far the two crystals would react in time, or whether this interface could be grown. Other faces, endings or oxygen contents can give very different values."], "caution": "Some of these results are doubtful; see the notes after them.", "substrate": {"formula": "In2Ge2O7", "space_group": "C2/m", "lattice_lengths_A": [6.693, 8.808, 4.938], "face": "(010)", "cells_in_the_ending": 1, "outer_planes_before_relaxing": "InO₂, Ge₂O₃ at 1.7 Å", "on_the_relaxed_bare_face": "each element's outermost atom lies at a depth of 0.0 Å for O, 0.2 Å for In and 1.5 Å for Ge", "hse06_gap_eV": 3.87, "r2scan_rvv10_gap_without_spin_orbit_coupling_eV": 2.72, "spin_orbit_coupling_included": true, "bare_ionisation_energy_eV": 8.25, "bare_electron_affinity_eV": 4.38}, "film": {"formula": "BaMg2Bi2", "space_group": "P-3m1", "lattice_lengths_A": [4.86, 4.86, 8.248], "face": "(0001)", "cells_in_the_ending": 1, "outer_planes_before_relaxing": "Mg, Bi at 0.9 Å", "on_the_relaxed_bare_face": "each element's outermost atom lies at a depth of 0.0 Å for Mg, 0.5 Å for Bi and 2.8 Å for Ba", "note": "The lattice lengths are the unstrained crystal's, and the bare levels the strained film's.", "hse06_gap_eV": 0.49, "r2scan_rvv10_gap_without_spin_orbit_coupling_eV": 1.05, "spin_orbit_coupling_included": true, "bare_ionisation_energy_eV": 3.69, "bare_electron_affinity_eV": 3.21}, "fit": "3 cells of BaMg₂Bi₂(0001) on 2 of In₂Ge₂O₇(010), with [11-20] along [001], in 64.6 Å² and 155 atoms; the film is strained by +4.4% and +0.8% in the plane and −1.6% along its normal", "values": {"valence_offset_eV": null, "conduction_offset_eV": null, "work_of_separation_J_per_m2": 1.98, "shortest_distance_across_A": 1.89, "interface_dipole_eV": null, "alignment": null}, "standard_errors": {"valence_offset_eV": null, "conduction_offset_eV": null, "interface_dipole_eV": null}, "definitions": {"valence_offset_eV": "The film's valence edge less the substrate's.", "conduction_offset_eV": "The film's conduction edge less the substrate's.", "work_of_separation_J_per_m2": "The energy to part the interface into two relaxed slabs, with the film still strained.", "shortest_distance_across_A": "The shortest distance between an atom of the substrate and one of the film.", "interface_dipole_eV": "How far joining raises the film's levels against the substrate's, from where a common vacuum level puts them.", "standard_errors": "Rough allowances for tied endings, a field in a slab, charge in r²SCAN's bands or a semimetal's gap on the k-mesh. They aren't statistical, and leave out the method's own error."}, "search": ["the learned potential PET-MAD, with D3's dispersion, relaxed 32 placings, and has a work of separation of 1.96 J/m² for this one", "In₂Ge₂O₇ ends, before relaxing and in one cell of its face, in InO₂, Ge₂O₃ at 1.7 Å", "BaMg₂Bi₂ ends, before relaxing and in one cell of its face, in Mg, Bi at 0.9 Å"], "other_endings": [], "bonding": "shortest distance across 1.89 Å (Mg–O, the film's atom first); contacts within 1.17 times their covalent radii and 0.7 Å of both atoms' shortest: Mg–O 6.2 per nm² at 1.89–1.97 Å, Bi–In 3.1 per nm² at 2.79–2.89 Å", "structure": {"cell_A": [[4.938, 0.0, 0.0], [2.082, 13.077, 0.0], [0.0, 0.0, 57.6]], "symbols": "In O O Ge Ge O O O O O In In O O Ge Ge O O O O O In In O O Ge Ge O O O O O In In O O Ge Ge O O O O O In In O O Ge Ge O O O O O In In O O Ge Ge O O O O O In In O O Ge Ge O O O O O In In O O Ge Ge O O O O O In In O O Ge Ge O O O O O In In O O Ge Ge O O O O O In Mg Bi Ba Bi Mg Mg Bi Ba Bi Mg Mg Bi Ba Bi Mg Mg Bi Ba Bi Mg Mg Bi Ba Bi Mg Mg Bi Ba Bi Mg Mg Bi Ba Bi Mg Mg Bi Ba Bi Mg Mg Bi Ba Bi Mg", "substrate_atoms": 110, "positions_from_the_learned_potential_A": [[4.22, 3.27, 6.72], [0.71, 1.85, 6.51], [2.79, 4.69, 6.5], [1.89, 5.06, 7.97], [1.62, 1.48, 7.97], [2.47, 0.0, 7.58], [5.45, 4.0, 8.27], [3.0, 2.54, 8.27], [2.84, 5.07, 9.45], [0.67, 1.47, 9.45], [4.22, 3.27, 9.87], [4.94, 0.0, 10.81], [4.9, 4.84, 11.1], [3.55, 1.7, 11.09], [2.55, 1.73, 12.53], [0.96, 4.81, 12.53], [1.76, 3.27, 12.53], [1.22, 0.59, 12.53], [2.29, 5.95, 12.53], [3.52, 1.7, 13.99], [4.93, 4.84, 13.99], [4.94, 0.0, 14.23], [4.22, 3.27, 15.23], [0.71, 1.57, 15.47], [2.8, 4.97, 15.47], [1.83, 5.0, 16.93], [1.68, 1.54, 16.93], [2.47, 0.0, 16.93], [5.44, 3.86, 16.93], [3.01, 2.68, 16.93], [2.8, 4.97, 18.4], [0.71, 1.57, 18.4], [4.22, 3.27, 18.64], [4.94, 0.0, 19.63], [4.93, 4.84, 19.87], [3.52, 1.7, 19.87], [2.55, 1.73, 21.34], [0.96, 4.81, 21.34], [1.76, 3.27, 21.34], [1.22, 0.59, 21.34], [2.29, 5.95, 21.34], [3.5, 1.7, 22.81], [4.94, 4.85, 22.83], [4.93, 0.01, 23.0], [4.2, 3.29, 24.04], [0.65, 1.6, 24.24], [2.79, 4.99, 24.36], [1.86, 4.94, 25.86], [1.64, 1.51, 25.67], [1.04, 6.47, 26.04], [5.41, 3.82, 25.85], [2.92, 2.7, 25.71], [2.86, 4.84, 27.3], [0.67, 1.35, 27.12], [4.17, 3.03, 27.42], [2.8, 9.81, 6.72], [4.22, 8.39, 6.51], [6.3, 11.22, 6.5], [5.4, 11.6, 7.97], [5.13, 8.02, 7.97], [1.04, 6.54, 7.58], [4.02, 10.54, 8.27], [1.57, 9.08, 8.27], [6.35, 11.6, 9.45], [4.18, 8.01, 9.45], [2.8, 9.81, 9.87], [3.51, 6.54, 10.81], [3.47, 11.38, 11.1], [2.12, 8.24, 11.09], [6.06, 8.27, 12.53], [4.47, 11.34, 12.53], [5.27, 9.81, 12.53], [4.73, 7.13, 12.53], [5.8, 12.49, 12.53], [2.09, 8.24, 13.99], [3.5, 11.38, 13.99], [3.51, 6.54, 14.23], [2.8, 9.81, 15.23], [4.22, 8.11, 15.47], [6.31, 11.5, 15.47], [5.34, 11.54, 16.93], [5.19, 8.07, 16.93], [5.98, 6.54, 16.93], [4.01, 10.4, 16.93], [1.58, 9.22, 16.93], [6.31, 11.5, 18.4], [4.22, 8.11, 18.4], [2.8, 9.81, 18.64], [3.51, 6.54, 19.63], [3.5, 11.38, 19.87], [2.09, 8.24, 19.87], [6.06, 8.27, 21.34], [4.47, 11.34, 21.34], [5.27, 9.81, 21.34], [4.73, 7.13, 21.34], [5.8, 12.49, 21.34], [2.1, 8.21, 22.81], [3.53, 11.4, 22.81], [3.51, 6.52, 23.04], [2.84, 9.79, 23.98], [4.2, 8.03, 24.42], [6.35, 11.44, 24.2], [5.38, 11.61, 25.63], [5.24, 8.01, 25.83], [2.64, 0.11, 25.49], [4.0, 10.54, 25.66], [1.65, 9.14, 25.7], [6.32, 11.59, 27.11], [4.45, 8.41, 27.36], [2.82, 9.89, 27.28], [2.79, 10.48, 51.1], [5.29, 9.01, 50.62], [5.21, 11.92, 48.37], [2.77, 10.46, 46.21], [5.27, 9.0, 45.31], [2.78, 10.47, 43.28], [5.28, 9.01, 42.38], [5.19, 11.91, 40.24], [2.77, 10.46, 38.1], [5.27, 9.0, 37.2], [2.78, 10.47, 35.17], [5.28, 9.01, 34.27], [5.15, 12.02, 31.95], [2.65, 10.34, 30.04], [5.09, 8.63, 29.2], [5.39, 6.12, 51.1], [2.95, 4.65, 50.62], [2.86, 7.56, 48.37], [5.36, 6.1, 46.21], [2.93, 4.64, 45.31], [5.38, 6.11, 43.28], [2.94, 4.65, 42.38], [2.85, 7.55, 40.24], [5.36, 6.1, 38.1], [2.93, 4.64, 37.2], [5.38, 6.11, 35.17], [2.94, 4.65, 34.27], [2.8, 7.53, 32.26], [5.24, 6.07, 30.37], [2.74, 5.21, 29.15], [3.05, 1.76, 51.1], [0.61, 0.29, 50.62], [0.52, 3.2, 48.37], [3.02, 1.74, 46.21], [0.59, 0.28, 45.31], [3.04, 1.75, 43.28], [0.6, 0.29, 42.38], [0.51, 3.19, 40.24], [3.02, 1.74, 38.1], [0.59, 0.28, 37.2], [3.04, 1.75, 35.17], [0.6, 0.29, 34.27], [0.57, 3.14, 32.03], [3.1, 1.8, 29.8], [6.9, 13.06, 28.24]], "relaxed_positions_A": [[4.22, 3.27, 6.72], [0.71, 1.85, 6.51], [2.79, 4.69, 6.5], [1.89, 5.06, 7.97], [1.62, 1.48, 7.97], [2.47, 0.0, 7.58], [5.45, 4.0, 8.27], [3.0, 2.54, 8.27], [2.84, 5.07, 9.45], [0.67, 1.47, 9.45], [4.22, 3.27, 9.87], [4.94, 0.0, 10.81], [4.9, 4.84, 11.1], [3.55, 1.7, 11.09], [2.55, 1.73, 12.53], [0.96, 4.81, 12.53], [1.76, 3.27, 12.53], [1.22, 0.59, 12.53], [2.29, 5.95, 12.53], [3.52, 1.7, 13.99], [4.93, 4.84, 13.99], [4.94, 0.0, 14.23], [4.22, 3.27, 15.23], [0.71, 1.57, 15.47], [2.8, 4.97, 15.47], [1.83, 5.0, 16.93], [1.68, 1.54, 16.93], [2.47, 0.0, 16.93], [5.44, 3.86, 16.93], [3.01, 2.68, 16.93], [2.8, 4.97, 18.4], [0.71, 1.57, 18.4], [4.22, 3.27, 18.64], [4.94, 0.0, 19.63], [4.93, 4.84, 19.87], [3.52, 1.7, 19.87], [2.55, 1.73, 21.34], [0.96, 4.81, 21.34], [1.76, 3.27, 21.34], [1.22, 0.59, 21.34], [2.29, 5.95, 21.34], [3.52, 1.72, 22.79], [4.93, 4.85, 22.81], [4.92, 0.01, 23.03], [4.2, 3.29, 24.05], [0.68, 1.63, 24.2], [2.77, 4.99, 24.34], [1.85, 4.93, 25.84], [1.64, 1.51, 25.65], [1.01, 6.45, 26.03], [5.42, 3.82, 25.83], [2.94, 2.7, 25.71], [2.88, 4.85, 27.26], [0.63, 1.33, 27.06], [4.18, 3.03, 27.44], [2.8, 9.81, 6.72], [4.22, 8.39, 6.51], [6.3, 11.22, 6.5], [5.4, 11.6, 7.97], [5.13, 8.02, 7.97], [1.04, 6.54, 7.58], [4.02, 10.54, 8.27], [1.57, 9.08, 8.27], [6.35, 11.6, 9.45], [4.18, 8.01, 9.45], [2.8, 9.81, 9.87], [3.51, 6.54, 10.81], [3.47, 11.38, 11.1], [2.12, 8.24, 11.09], [6.06, 8.27, 12.53], [4.47, 11.34, 12.53], [5.27, 9.81, 12.53], [4.73, 7.13, 12.53], [5.8, 12.49, 12.53], [2.09, 8.24, 13.99], [3.5, 11.38, 13.99], [3.51, 6.54, 14.23], [2.8, 9.81, 15.23], [4.22, 8.11, 15.47], [6.31, 11.5, 15.47], [5.34, 11.54, 16.93], [5.19, 8.07, 16.93], [5.98, 6.54, 16.93], [4.01, 10.4, 16.93], [1.58, 9.22, 16.93], [6.31, 11.5, 18.4], [4.22, 8.11, 18.4], [2.8, 9.81, 18.64], [3.51, 6.54, 19.63], [3.5, 11.38, 19.87], [2.09, 8.24, 19.87], [6.06, 8.27, 21.34], [4.47, 11.34, 21.34], [5.27, 9.81, 21.34], [4.73, 7.13, 21.34], [5.8, 12.49, 21.34], [2.11, 8.22, 22.79], [3.52, 11.38, 22.79], [3.51, 6.53, 23.06], [2.85, 9.79, 23.99], [4.23, 8.05, 24.4], [6.34, 11.43, 24.19], [5.37, 11.64, 25.63], [5.25, 8.01, 25.83], [2.64, 0.12, 25.32], [3.99, 10.56, 25.67], [1.68, 9.12, 25.7], [6.31, 11.62, 27.1], [4.44, 8.41, 27.34], [2.81, 9.92, 27.29], [2.78, 10.45, 51.1], [5.28, 8.99, 50.63], [5.2, 11.9, 48.38], [2.76, 10.44, 46.22], [5.26, 8.97, 45.32], [2.77, 10.45, 43.29], [5.27, 8.99, 42.38], [5.18, 11.89, 40.24], [2.76, 10.44, 38.1], [5.26, 8.97, 37.2], [2.77, 10.45, 35.17], [5.27, 8.99, 34.27], [5.16, 11.99, 32.02], [2.66, 10.29, 30.05], [5.09, 8.61, 29.18], [5.38, 6.1, 51.1], [2.94, 4.63, 50.63], [2.86, 7.54, 48.38], [5.35, 6.08, 46.22], [2.92, 4.61, 45.32], [5.37, 6.09, 43.29], [2.93, 4.63, 42.38], [2.84, 7.53, 40.24], [5.35, 6.08, 38.1], [2.92, 4.61, 37.2], [5.37, 6.09, 35.17], [2.93, 4.63, 34.27], [2.78, 7.49, 32.28], [5.22, 6.03, 30.31], [2.72, 5.29, 29.08], [3.04, 1.74, 51.1], [0.6, 0.27, 50.63], [0.52, 3.18, 48.38], [3.01, 1.72, 46.22], [0.58, 0.25, 45.32], [3.03, 1.73, 43.29], [0.59, 0.27, 42.38], [0.5, 3.17, 40.24], [3.01, 1.72, 38.1], [0.58, 0.25, 37.2], [3.03, 1.73, 35.17], [0.59, 0.27, 34.27], [0.53, 3.11, 32.05], [3.01, 1.74, 29.75], [6.97, 13.05, 28.28]], "largest_force_eV_per_A": 0.046}, "notes_on_the_results": {"warnings": ["The comparison with measurements had no search of the whole zone, and took every spin–orbit shift from r²SCAN, so it doesn't test how the edges of BaMg₂Bi₂ are found here."], "why_null": "Values of valence_offset_eV, conduction_offset_eV, interface_dipole_eV and alignment that aren't known to be sound are left out."}, "run_times": ["structure search with the learned potential PET-MAD and D3 (155 atoms): 380 s on 16 vCPUs (AMD EPYC).", "r²SCAN+rVV10 potentials and edges of a bulk crystal in our DFT code, 2 runs (5 to 11 atoms): 4 to 6 s each on 16 vCPUs (AMD EPYC).", "HSE06 band edges of a bulk crystal in our DFT code, 2 runs (5 to 11 atoms): 9 to 14 s each on 16 vCPUs (AMD EPYC, Intel Xeon).", "r²SCAN+rVV10 relaxation of a slab in our DFT code, 3 runs (45 to 155 atoms): 71 to 601 s each on 16 vCPUs (AMD EPYC, Intel Xeon).", "r²SCAN+rVV10 single point of a slab in our DFT code, 3 runs (45 to 155 atoms): 47 to 255 s each on 16 vCPUs (AMD EPYC, Intel Xeon).", "HSE06 band edges of In₂Ge₂O₇, at listed points and over the zone, in our DFT code (11 atoms): 20 s on 16 vCPUs (Intel Xeon).", "HSE06 band edges of BaMg₂Bi₂, at listed points and over the zone, in our DFT code (5 atoms): 14 s on 16 vCPUs (Intel Xeon).", "HSE06 band edges of BaMg₂Bi₂ over the zone, without and with spin–orbit coupling, each started from r²SCAN, in our DFT code (5 atoms): 392 s on 16 vCPUs (Intel Xeon)."]}